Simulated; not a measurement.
{"material": "Cmcm InPO₄(011) on Cmc2₁ K₂S₃(010)", "family": "junctions of semiconductors and insulators", "design": {"substrate": "K2S3", "film": "InPO4", "fit": 1}, "method": "One abrupt interface between two stoichiometric slabs in vacuum, at 0 K, with the film strained to the substrate. Indices are on the axes of each space group's standard setting. Each crystal was relaxed beforehand in r²SCAN+rVV10 in VASP. The learned potential PET-MAD ranked its faces and endings, and with D3 chose the arrangement, and but for magnetic metals and some other magnets set the film's thinning and inner displacements and each slab's far face, which DFT holds as they are. r²SCAN+rVV10 in our DFT code (PAW, 480 eV, dipole correction) relaxed up to 6 Å on each side of the interface, and the same atoms of each slab alone, for up to three pairs of endings. The values are those of the pair with the highest work of separation less the cost of its two cuts, which is the potential's less what the bare slabs gain in DFT. That pair's bare film is then compared, by its shape, with a table, made once beforehand, of the substrates that this library's calculations relaxed for the same cut of its face. Here the most like of them lies clearly above the lowest in a cell that tiles this one, of those with no more paired anions. So the film is also started from that lowest slab, strained to fit, and relaxed and run in the same way as the search's. It ends 0.11 J/m² lower, so the work of separation, the film's bare levels and the dipole are that film's. The field that carries the film's band edges to the interface in the joined cell is still fitted with the search's own film. Band edges are those of the unstrained bulk crystals in HSE06, plus any spin–orbit shift, lined up by the atoms' potentials in each slab's middle, and followed to the interface along any field there. The spin–orbit shifts of InPO₄ are from r²SCAN in VASP.", "check_against_measurements": {"summary": "The valence offsets were compared with published measurements on 103 pairs, whatever face was measured, and the conduction offsets on 40, many of them derived from measured gaps. They were 0.91 and 0.93 eV off (root mean square). Half of the valence offsets were within 0.38 eV, but 19 missed by over 1 eV, and the worst by 3.9 eV. Sorted afterwards, those with a face that is said to be made neutral by a partly filled plane, or with a warning of a field, did no better than predicting no change, and those with a gap of over 6 eV were about 1.2 eV off. The work and the dipole are unchecked. About a fifth of the library was added after this comparison: most of its magnets, ordered alloys and semimetals, every crystal of over 24 atoms, and those with Pr, Nd or a noble gas.", "properties": {"valence offset": {"bar": "missed, with a mean error in a change of 0.92 eV, against a bar of 0.35 and 1.76 for predicting no change", "least_change_taken_as_resolved": "0.95 eV"}, "conduction offset": {"bar": "missed, with a mean error in a change of 0.70 eV, against a bar of 0.35 and 1.42 for predicting no change", "least_change_taken_as_resolved": "0.95 eV"}}}, "warnings": ["Nothing tests how far the two crystals would react in time, or whether this interface could be grown. Other faces, endings or oxygen contents can give very different values."], "caution": "Some of these results are doubtful; see the notes after them.", "substrate": {"formula": "K2S3", "space_group": "Cmc2_1", "lattice_lengths_A": [7.272, 9.871, 7.346], "face": "(010)", "cells_in_the_ending": 1, "outer_planes_before_relaxing": "S, S₂ at 0.5 Å, K₂ at 1.1 Å, K₂ at 2.9 Å", "on_the_relaxed_bare_face": "each element's outermost atom lies at a depth of 0.0 Å for S and 0.8 Å for K", "hse06_gap_eV": 2.36, "r2scan_rvv10_gap_without_spin_orbit_coupling_eV": 1.57, "spin_orbit_coupling_included": false, "bare_ionisation_energy_eV": 5.44, "bare_electron_affinity_eV": 3.07}, "film": {"formula": "InPO4", "space_group": "Cmcm", "lattice_lengths_A": [5.329, 7.944, 6.783], "face": "(011)", "cells_in_the_ending": 1, "outer_planes_before_relaxing": "O₄, P at 0.6 Å, In₂ at 1.1 Å, P at 1.7 Å", "on_the_relaxed_bare_face": "each element's outermost atom lies at a depth of 0.0 Å for O, 0.9 Å for P and 1.4 Å for In", "note": "The lattice lengths are the unstrained crystal's, and the bare levels the strained film's.", "hse06_gap_eV": 4.53, "r2scan_rvv10_gap_without_spin_orbit_coupling_eV": 3.34, "spin_orbit_coupling_included": true, "bare_ionisation_energy_eV": 9.35, "bare_electron_affinity_eV": 4.83}, "fit": "2 cells of InPO₄(011) on 2 of K₂S₃(010), with [100] along [10-1], in 106.8 Å² and 248 atoms; the film is strained by −0.9% and −3.1% in the plane and +2.1% along its normal", "values": {"valence_offset_eV": -2.22, "conduction_offset_eV": -0.06, "work_of_separation_J_per_m2": 0.78, "shortest_distance_across_A": 2.49, "interface_dipole_eV": 1.69, "alignment": "between types I and II, as the two conduction edges are nearly level"}, "standard_errors": {}, "definitions": {"valence_offset_eV": "The film's valence edge less the substrate's.", "conduction_offset_eV": "The film's conduction edge less the substrate's.", "work_of_separation_J_per_m2": "The energy to part the interface into two relaxed slabs, with the film still strained.", "shortest_distance_across_A": "The shortest distance between an atom of the substrate and one of the film.", "interface_dipole_eV": "How far joining raises the film's levels against the substrate's, from where a common vacuum level puts them."}, "search": ["the learned potential PET-MAD, with D3's dispersion, relaxed 32 placings of 2 pairs of endings, and has a work of separation of 0.86 J/m² for this one, against its own bare slabs", "K₂S₃ ends, before relaxing and in one cell of its face, in S, S₂ at 0.5 Å, K₂ at 1.1 Å, K₂ at 2.9 Å", "InPO₄ ends, before relaxing and in one cell of its face, in O₄, P at 0.6 Å, In₂ at 1.1 Å, P at 1.7 Å"], "other_endings": ["with K₂S₃ ending in K, K at 0.3 Å, S₂ at 0.8 Å, S at 1.3 Å, the search's own cells rank 0.13 J/m² behind in the same DFT, and that pair was taken no further"], "bonding": "shortest distance across 2.49 Å (O–K, the film's atom first); contacts within 1.17 times their covalent radii and 0.7 Å of both atoms' shortest: O–K 9.4 per nm² at 2.49–3.04 Å, In–S 2.8 per nm² at 2.54–2.64 Å", "structure": {"cell_A": [[7.272, 7.346, 0.0], [-7.272, 7.346, 0.0], [0.0, 0.0, 51.84]], "symbols": "S S S K K K K S S S S S S K K K K S S S S S S K K K K S S S S S S K K K K S S S S S S K K K K S S S S S S K K K K S S S S S S K K K K S S S S S S K K K K S S S O O O O P In In P O O O O O O O O P In In P O O O O O O O O P In In P O O O O O O O O P In In P O O O O O O O O P In In P O O O O O O O O P In In P O O O O O O O O P In In P O O O O O O O O P In In P O O O O O O O O P In In P O O O O O O O O P In In P O O O O O O O O P In In P O O O O O O O O P In In P O O O O O O O O P In In P O O O O O O O O P In In P O O O O", "substrate_atoms": 80, "positions_from_the_learned_potential_A": [[0.01, 2.17, 6.8], [-5.56, 8.44, 7.33], [-1.71, 8.47, 7.31], [-0.01, 5.8, 7.61], [-3.65, 10.74, 8.23], [-3.63, 7.34, 9.65], [0.0, 2.01, 9.85], [-1.68, 12.19, 10.29], [1.67, 4.85, 10.29], [-0.01, 6.01, 10.75], [-3.64, 9.71, 11.7], [-1.97, 8.53, 12.15], [-5.3, 8.53, 12.15], [3.64, 5.72, 12.7], [-0.0, 3.68, 13.0], [0.0, 0.01, 14.47], [-3.64, 9.39, 14.77], [1.97, 4.86, 15.32], [-1.97, 12.21, 15.32], [3.64, 6.04, 15.77], [0.0, 2.36, 16.64], [-5.61, 8.53, 17.09], [-1.66, 8.53, 17.09], [-0.0, 5.72, 17.64], [3.64, 3.68, 17.94], [-3.64, 7.36, 19.41], [-0.0, 2.04, 19.7], [-1.66, 12.21, 20.25], [1.66, 4.86, 20.25], [0.01, 6.02, 20.74], [-3.63, 9.79, 21.66], [-1.91, 8.74, 22.28], [-5.33, 8.66, 22.13], [3.56, 5.62, 22.69], [-0.3, 3.73, 23.2], [0.21, 13.46, 25.0], [-3.93, 9.27, 24.94], [1.41, 5.76, 25.76], [-2.64, 11.99, 25.52], [3.41, 6.2, 26.05], [0.01, 9.52, 6.8], [1.71, 8.44, 7.33], [5.56, 8.47, 7.31], [-0.01, 13.14, 7.61], [3.62, 10.74, 8.23], [3.64, 7.34, 9.65], [0.0, 9.35, 9.85], [-1.68, 4.85, 10.29], [1.67, 12.2, 10.29], [-0.01, 13.35, 10.75], [3.63, 9.71, 11.7], [5.3, 8.53, 12.15], [1.97, 8.53, 12.15], [-3.64, 5.72, 12.7], [0.0, 11.03, 13.0], [0.0, 7.36, 14.47], [3.64, 9.39, 14.77], [1.97, 12.21, 15.32], [-1.97, 4.86, 15.32], [-3.64, 6.04, 15.77], [0.0, 9.71, 16.64], [1.66, 8.53, 17.09], [5.61, 8.53, 17.09], [-0.0, 13.06, 17.64], [-3.64, 3.68, 17.94], [3.64, 7.36, 19.41], [0.0, 9.39, 19.7], [-1.66, 4.86, 20.25], [1.66, 12.21, 20.25], [-0.01, 13.39, 20.7], [3.64, 9.58, 21.5], [5.32, 8.43, 21.97], [1.97, 8.45, 22.04], [-3.5, 6.12, 22.35], [0.24, 11.04, 22.69], [-0.04, 8.48, 25.08], [3.82, 8.81, 24.6], [2.86, 11.55, 24.29], [-1.66, 3.31, 26.23], [-2.77, 4.85, 25.35], [-0.04, 3.94, 44.94], [-1.85, 1.97, 44.98], [-0.61, 6.38, 44.92], [-4.4, 10.08, 45.04], [0.43, 5.28, 44.41], [-0.16, 2.21, 43.84], [-1.75, 7.47, 43.72], [-4.15, 9.9, 43.61], [0.5, 5.25, 42.88], [-3.08, 8.83, 43.22], [-0.03, 0.21, 42.89], [1.81, 2.09, 42.83], [-3.91, 4.21, 42.25], [-2.14, 5.96, 42.29], [-4.51, 6.6, 42.21], [-0.95, 3.03, 42.08], [-3.52, 5.59, 41.67], [-0.29, 6.01, 41.14], [-5.8, 7.9, 41.28], [-0.75, 2.83, 40.61], [-3.33, 5.44, 40.19], [0.26, 1.79, 40.18], [-0.36, 4.19, 39.98], [-2.12, 2.43, 39.97], [-4.2, 8.19, 39.71], [-6.06, 6.29, 39.72], [2.47, 3.24, 39.58], [-1.21, 6.95, 39.48], [-3.79, 9.57, 39.09], [-4.23, 6.34, 38.54], [1.22, 4.51, 38.54], [-1.03, 6.79, 37.99], [-3.62, 9.41, 37.6], [-0.05, 5.76, 37.5], [-4.25, 4.5, 37.4], [-2.42, 6.42, 37.37], [-0.86, 1.13, 37.05], [0.94, 2.88, 37.07], [-1.43, 3.54, 36.95], [-5.13, 7.24, 36.85], [-0.44, 2.51, 36.46], [2.76, 2.96, 35.91], [-2.7, 4.79, 35.91], [-4.96, 7.08, 35.36], [-0.27, 2.35, 34.97], [-3.97, 6.04, 34.87], [-4.53, 8.46, 34.77], [-6.34, 6.71, 34.74], [-1.15, 5.09, 34.41], [-2.98, 3.17, 34.44], [-1.72, 7.5, 34.31], [1.86, 3.85, 34.21], [-0.73, 6.47, 33.82], [-1.17, 3.25, 33.27], [-2.98, 8.75, 33.27], [2.03, 3.69, 32.73], [-0.52, 6.34, 32.33], [-4.25, 10.01, 32.24], [-1.19, 1.4, 32.13], [0.65, 3.31, 32.09], [-4.94, 5.35, 31.96], [-3.2, 7.16, 31.83], [-5.63, 7.73, 31.71], [-2.03, 4.24, 31.66], [-4.58, 6.71, 31.31], [-1.34, 7.31, 30.67], [0.39, 1.68, 30.66], [-1.82, 4.11, 30.18], [-4.44, 6.4, 29.84], [-1.05, 2.89, 29.69], [-1.2, 5.41, 29.61], [-3.24, 3.95, 29.53], [-5.23, 9.22, 29.28], [0.06, 0.13, 29.09], [1.21, 4.16, 28.91], [-2.39, 8.0, 29.0], [2.28, 3.18, 28.43], [-5.24, 7.29, 28.21], [0.31, 5.79, 28.05], [-2.27, 7.87, 27.49], [2.24, 2.78, 26.99], [-1.23, 6.83, 27.02], [-5.5, 5.61, 26.98], [-3.65, 7.52, 26.9], [3.6, 7.61, 44.94], [1.79, 5.64, 44.98], [3.03, 10.05, 44.92], [-0.77, 13.76, 45.04], [4.06, 8.96, 44.41], [3.48, 5.89, 43.84], [1.89, 11.15, 43.72], [-0.52, 13.57, 43.61], [4.14, 8.93, 42.88], [0.56, 12.51, 43.22], [3.61, 3.88, 42.89], [5.45, 5.77, 42.83], [-0.27, 7.88, 42.25], [1.5, 9.63, 42.29], [-0.87, 10.27, 42.21], [2.68, 6.7, 42.08], [0.12, 9.27, 41.67], [3.35, 9.68, 41.14], [-2.16, 11.58, 41.28], [2.88, 6.5, 40.61], [0.3, 9.11, 40.19], [3.9, 5.47, 40.18], [3.27, 7.87, 39.98], [1.51, 6.11, 39.97], [-0.57, 11.86, 39.71], [-2.42, 9.97, 39.72], [6.11, 6.92, 39.58], [2.43, 10.62, 39.48], [-0.16, 13.24, 39.09], [-0.6, 10.02, 38.54], [4.86, 8.18, 38.54], [2.6, 10.46, 37.99], [0.01, 13.08, 37.6], [3.59, 9.43, 37.5], [-0.61, 8.17, 37.4], [1.22, 10.1, 37.37], [2.77, 4.8, 37.05], [4.58, 6.55, 37.07], [2.2, 7.21, 36.95], [-1.49, 10.91, 36.85], [3.19, 6.18, 36.46], [6.39, 6.63, 35.91], [0.94, 8.47, 35.91], [-1.32, 10.75, 35.36], [3.36, 6.02, 34.97], [-0.33, 9.72, 34.87], [-0.89, 12.13, 34.77], [-2.7, 10.39, 34.74], [2.49, 8.76, 34.41], [0.66, 6.84, 34.44], [1.92, 11.17, 34.31], [5.49, 7.53, 34.21], [2.91, 10.14, 33.82], [2.47, 6.92, 33.27], [0.65, 12.43, 33.27], [5.67, 7.37, 32.73], [3.08, 9.98, 32.33], [-0.6, 13.7, 32.23], [2.44, 5.06, 32.1], [4.29, 6.98, 32.07], [-1.4, 9.13, 31.8], [0.33, 10.91, 31.71], [-2.06, 11.51, 31.57], [1.62, 7.78, 31.52], [-1.04, 10.48, 31.12], [2.21, 10.93, 30.67], [3.99, 5.39, 30.5], [1.84, 7.74, 30.03], [-0.95, 10.25, 29.64], [2.63, 6.56, 29.48], [2.44, 9.07, 29.55], [0.43, 7.53, 29.34], [5.56, 5.68, 28.87], [3.64, 3.8, 28.89], [4.89, 8.02, 28.81], [1.23, 11.63, 28.98], [6.0, 7.09, 28.33], [-1.72, 11.08, 27.84], [4.12, 9.76, 28.09], [1.42, 11.54, 27.47], [6.27, 7.16, 26.86], [2.45, 10.45, 27.07], [-1.87, 9.21, 26.83], [0.11, 11.16, 26.74]], "relaxed_positions_A": [[0.01, 2.17, 6.8], [-5.56, 8.44, 7.33], [-1.71, 8.47, 7.31], [-0.01, 5.8, 7.61], [-3.65, 10.74, 8.23], [-3.63, 7.34, 9.65], [0.0, 2.01, 9.85], [-1.68, 12.19, 10.29], [1.67, 4.85, 10.29], [-0.01, 6.01, 10.75], [-3.64, 9.71, 11.7], [-1.97, 8.53, 12.15], [-5.3, 8.53, 12.15], [3.64, 5.72, 12.7], [0.0, 3.68, 13.0], [0.0, 0.01, 14.47], [-3.64, 9.39, 14.77], [1.97, 4.86, 15.32], [-1.97, 12.21, 15.32], [3.64, 6.04, 15.77], [0.0, 2.36, 16.64], [-5.61, 8.53, 17.09], [-1.66, 8.53, 17.09], [0.0, 5.72, 17.64], [3.64, 3.68, 17.94], [-3.64, 7.36, 19.41], [0.0, 2.04, 19.7], [-1.66, 12.21, 20.25], [1.66, 4.86, 20.25], [0.01, 6.04, 20.71], [-3.66, 9.78, 21.71], [-1.94, 8.71, 22.26], [-5.34, 8.6, 22.16], [3.54, 5.63, 22.63], [-0.29, 3.7, 23.03], [0.26, 13.64, 24.97], [-3.88, 9.33, 24.91], [1.35, 5.88, 25.74], [-2.67, 12.12, 25.56], [3.34, 6.29, 26.14], [0.01, 9.52, 6.8], [1.71, 8.44, 7.33], [5.56, 8.47, 7.31], [-0.01, 13.14, 7.61], [3.62, 10.74, 8.23], [3.64, 7.34, 9.65], [0.0, 9.35, 9.85], [-1.68, 4.85, 10.29], [1.67, 12.2, 10.29], [-0.01, 13.35, 10.75], [3.63, 9.71, 11.7], [5.3, 8.53, 12.15], [1.97, 8.53, 12.15], [-3.64, 5.72, 12.7], [0.0, 11.03, 13.0], [0.0, 7.36, 14.47], [3.64, 9.39, 14.77], [1.97, 12.21, 15.32], [-1.97, 4.86, 15.32], [-3.64, 6.04, 15.77], [0.0, 9.71, 16.64], [1.66, 8.53, 17.09], [5.61, 8.53, 17.09], [0.0, 13.06, 17.64], [-3.64, 3.68, 17.94], [3.64, 7.36, 19.41], [0.0, 9.39, 19.7], [-1.66, 4.86, 20.25], [1.66, 12.21, 20.25], [-0.0, 13.4, 20.7], [3.72, 9.57, 21.51], [5.38, 8.35, 21.92], [2.02, 8.46, 22.03], [-3.45, 6.03, 22.43], [0.16, 10.99, 22.66], [0.41, 8.89, 25.67], [3.93, 8.8, 24.49], [2.69, 11.5, 24.33], [-1.75, 3.35, 26.22], [-3.0, 4.87, 25.44], [-0.06, 3.94, 44.94], [-1.87, 1.97, 44.98], [-0.63, 6.38, 44.92], [-4.43, 10.08, 45.04], [0.4, 5.28, 44.41], [-0.18, 2.21, 43.84], [-1.77, 7.47, 43.72], [-4.18, 9.9, 43.61], [0.48, 5.25, 42.88], [-3.1, 8.83, 43.22], [-0.05, 0.2, 42.89], [1.79, 2.09, 42.83], [-3.94, 4.2, 42.25], [-2.16, 5.95, 42.29], [-4.53, 6.6, 42.21], [-0.98, 3.03, 42.08], [-3.54, 5.59, 41.67], [-0.31, 6.0, 41.14], [-5.82, 7.9, 41.28], [-0.78, 2.82, 40.61], [-3.36, 5.44, 40.19], [0.24, 1.79, 40.18], [-0.39, 4.19, 39.98], [-2.15, 2.43, 39.97], [-4.23, 8.19, 39.71], [-6.08, 6.29, 39.72], [2.45, 3.24, 39.58], [-1.23, 6.95, 39.48], [-3.82, 9.56, 39.09], [-4.26, 6.34, 38.54], [1.2, 4.5, 38.54], [-1.06, 6.79, 37.99], [-3.65, 9.4, 37.6], [-0.07, 5.75, 37.5], [-4.27, 4.49, 37.4], [-2.44, 6.42, 37.37], [-0.89, 1.13, 37.05], [0.92, 2.88, 37.07], [-1.46, 3.54, 36.95], [-5.16, 7.23, 36.85], [-0.47, 2.51, 36.46], [2.73, 2.95, 35.91], [-2.72, 4.79, 35.91], [-4.98, 7.08, 35.36], [-0.3, 2.34, 34.97], [-3.99, 6.04, 34.87], [-4.56, 8.45, 34.77], [-6.36, 6.71, 34.74], [-1.17, 5.09, 34.41], [-3.0, 3.16, 34.44], [-1.74, 7.5, 34.31], [1.83, 3.85, 34.21], [-0.75, 6.47, 33.82], [-1.19, 3.24, 33.27], [-3.01, 8.75, 33.27], [2.01, 3.69, 32.73], [-0.55, 6.33, 32.33], [-4.27, 10.01, 32.24], [-1.23, 1.4, 32.13], [0.63, 3.3, 32.1], [-4.97, 5.34, 31.96], [-3.22, 7.14, 31.86], [-5.64, 7.73, 31.72], [-2.07, 4.23, 31.67], [-4.6, 6.7, 31.31], [-1.37, 7.29, 30.65], [0.37, 1.67, 30.67], [-1.85, 4.08, 30.19], [-4.43, 6.42, 29.84], [-1.02, 2.91, 29.7], [-1.28, 5.4, 29.6], [-3.26, 3.88, 29.54], [-5.3, 9.25, 29.25], [0.04, 0.11, 29.18], [1.19, 4.23, 28.93], [-2.42, 8.01, 28.99], [2.24, 3.23, 28.44], [-5.27, 7.32, 28.23], [0.18, 5.74, 27.99], [-2.31, 7.91, 27.48], [2.25, 2.91, 26.99], [-1.29, 6.86, 26.99], [-5.52, 5.64, 27.01], [-3.71, 7.6, 26.9], [3.57, 7.61, 44.94], [1.77, 5.64, 44.98], [3.0, 10.05, 44.92], [-0.79, 13.75, 45.04], [4.04, 8.95, 44.41], [3.45, 5.88, 43.84], [1.87, 11.14, 43.72], [-0.54, 13.57, 43.61], [4.11, 8.92, 42.88], [0.53, 12.5, 43.22], [3.59, 3.88, 42.89], [5.42, 5.76, 42.83], [-0.3, 7.88, 42.25], [1.47, 9.63, 42.29], [-0.89, 10.27, 42.21], [2.66, 6.7, 42.08], [0.09, 9.26, 41.67], [3.32, 9.68, 41.14], [-2.19, 11.57, 41.28], [2.86, 6.5, 40.61], [0.28, 9.11, 40.19], [3.87, 5.46, 40.18], [3.25, 7.86, 39.98], [1.49, 6.1, 39.97], [-0.59, 11.86, 39.71], [-2.44, 9.96, 39.72], [6.09, 6.91, 39.58], [2.4, 10.62, 39.48], [-0.18, 13.24, 39.09], [-0.62, 10.01, 38.54], [4.84, 8.18, 38.54], [2.58, 10.46, 37.99], [-0.01, 13.08, 37.6], [3.57, 9.43, 37.5], [-0.63, 8.17, 37.4], [1.19, 10.09, 37.37], [2.75, 4.8, 37.05], [4.55, 6.55, 37.07], [2.18, 7.21, 36.95], [-1.52, 10.91, 36.85], [3.17, 6.18, 36.46], [6.37, 6.63, 35.91], [0.91, 8.46, 35.91], [-1.34, 10.75, 35.36], [3.34, 6.02, 34.97], [-0.36, 9.71, 34.87], [-0.92, 12.13, 34.77], [-2.73, 10.38, 34.74], [2.46, 8.76, 34.41], [0.63, 6.84, 34.44], [1.89, 11.17, 34.31], [5.47, 7.52, 34.21], [2.88, 10.14, 33.82], [2.45, 6.92, 33.27], [0.63, 12.42, 33.27], [5.64, 7.36, 32.73], [3.06, 9.96, 32.33], [-0.61, 13.7, 32.24], [2.41, 5.07, 32.11], [4.27, 6.97, 32.09], [-1.43, 9.11, 31.79], [0.31, 10.88, 31.74], [-2.08, 11.5, 31.61], [1.57, 7.78, 31.53], [-1.07, 10.48, 31.12], [2.18, 10.9, 30.67], [3.97, 5.38, 30.52], [1.8, 7.71, 30.04], [-0.97, 10.27, 29.64], [2.66, 6.57, 29.52], [2.37, 9.06, 29.54], [0.4, 7.47, 29.35], [5.52, 5.7, 28.91], [3.61, 3.8, 28.97], [4.89, 8.06, 28.88], [1.19, 11.71, 29.04], [5.98, 7.11, 28.39], [-1.81, 11.13, 27.85], [4.05, 9.73, 28.07], [1.35, 11.59, 27.54], [6.27, 7.18, 26.92], [2.32, 10.45, 27.13], [-1.88, 9.26, 26.85], [0.03, 11.25, 26.83]], "largest_force_eV_per_A": 0.048}, "notes_on_the_results": {"warnings": ["The joined cell has rearranged, moving an atom of K in K₂S₃ by 2.1 Å, and another search could end elsewhere.", "Alone, the slab of InPO₄ has rearranged, moving an atom of O by 1.5 Å. Its bare levels are that slab's, and the work is measured against it.", "The joined cell is the search's own, and wasn't started again from the lower bare film, so it may not be the lowest. A lower one would have a higher work, and could have another line-up and dipole.", "The comparison with measurements had each search's own bare slabs and joined cell, so it doesn't test a work that is found this way."]}, "run_times": ["structure search with the learned potential PET-MAD and D3 (248 atoms): 894 s on 16 vCPUs (Intel Xeon).", "r²SCAN+rVV10 potentials and edges of a bulk crystal in our DFT code, 2 runs (10 to 12 atoms): 6 to 8 s each on 16 vCPUs (AMD EPYC).", "HSE06 band edges of a bulk crystal in our DFT code, 2 runs (10 to 12 atoms): 12 to 18 s each on 16 vCPUs (AMD EPYC).", "r²SCAN+rVV10 relaxation of a slab in our DFT code, 5 runs (80 to 248 atoms): 50 to 1,417 s each on 16 vCPUs (AMD EPYC, Intel Xeon).", "r²SCAN+rVV10 single point of a slab in our DFT code, 5 runs (80 to 248 atoms): 24 to 190 s each on 16 vCPUs (AMD EPYC, Intel Xeon).", "r²SCAN+rVV10 relaxation of the film that starts from the table's slab in our DFT code (168 atoms): 197 s on 16 vCPUs (Intel Xeon).", "r²SCAN+rVV10 single point of the film that starts from the table's slab in our DFT code (168 atoms): 51 s on 16 vCPUs (Intel Xeon).", "HSE06 band edges of K₂S₃, at listed points and over the zone, in our DFT code (10 atoms): 21 s on 16 vCPUs (Intel Xeon).", "HSE06 band edges of InPO₄, at listed points and over the zone, in our DFT code (12 atoms): 13 s on 16 vCPUs (AMD EPYC)."]}